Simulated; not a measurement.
{"material": "P6₃/mmc AuSn(10-11) on P3m1 CuScS₂(11-20)", "family": "metals on semiconductors and insulators", "design": {"substrate": "CuScS2", "film": "AuSn", "fit": 1}, "method": "One abrupt interface between two stoichiometric slabs in vacuum, at 0 K, with the film strained to the substrate. Indices are on the axes of each space group's standard setting. Each crystal was relaxed beforehand in r²SCAN+rVV10 in VASP. The learned potential PET-MAD ranked its faces and endings, and with D3 chose the arrangement, and but for magnetic metals and some other magnets set the film's thinning and inner displacements and each slab's far face, which DFT holds as they are. r²SCAN+rVV10 in our DFT code (PAW, 480 eV, dipole correction) relaxed up to 6 Å on each side of the interface, and the same atoms of each slab alone, for up to three pairs of endings. The values are those of the pair with the highest work of separation less the cost of its two cuts, which is the potential's less what the bare slabs gain in DFT. That pair's bare film is then compared, by its shape, with a table, made once beforehand, of the substrates that this library's calculations relaxed for the same cut of its face. Here the most like of them lies clearly above the lowest in a cell that tiles this one, of those with no more paired anions. So the film is also started from that lowest slab, strained to fit, and relaxed and run in the same way as the search's. It ends 0.15 J/m² lower, so the work of separation, the film's bare levels and the dipole are that film's. Band edges are those of the unstrained bulk crystals in HSE06, plus any spin–orbit shift, lined up by the atoms' potentials in each slab's middle, and followed to the interface along any field there. The spin–orbit shifts of CuScS₂ are from r²SCAN in VASP.", "check_against_measurements": {"summary": "The barriers were compared with published measurements on 249 pairs, whatever face was measured and with a pair's two barriers related by its measured gap, and were 0.45 eV off for electrons and 0.53 for holes (root mean square), with the largest misses on wide gaps. Their differences between two substrates under one metal beat predicting none, though for electrons only narrowly without the gaps of over 5 eV, but those between two metals on one substrate didn't: they were 0.44 eV off against 0.38, though 70% of those measured at 0.2 eV or more had the right sign. The works were compared with those of 62 pairs, mostly from liquid drops on ceramics or glass and then raised by 28% (the median by which the solid metals' calculated surface energies exceed their liquids' measured surface tensions), and were 0.76 J/m² too high on average, most of all on nitrides, SiC and diamond, and their differences were worse than predicting none (1.04 against 0.54 J/m²). The dipole is unchecked. Where two metals' barriers were calculated to differ by 0.65 eV or more, the measured difference was typically a third of that, so a ranking of metals is the calculation's, and may not hold in real contacts. The 25 electron barriers that were calculated at 0.6 eV or less, with 1.5 eV or more for holes, were 0.5 eV too low on average. About a fifth of the library was added after this comparison: most of its magnets, ordered alloys and semimetals, every crystal of over 24 atoms, and those with Pr, Nd or a noble gas. Eleven electron barriers with those metals, seven of them Cr's, were then 0.77 eV off, or 0.43 without Cr on BN, which was 2.2 eV too low. Three more were stopped unfinished.", "properties": {"electron barrier": {"bar": "missed, with an error in a change of substrate of 0.63 eV, against a bar of 0.40 and 1.31 for predicting no change", "least_change_taken_as_resolved": "0.65 eV"}, "hole barrier": {"bar": "missed, with an error in a change of substrate of 0.80 eV, against a bar of 0.40 and 1.71 for predicting no change", "least_change_taken_as_resolved": "0.8 eV"}}, "failed": {"a barrier's change between two metals on one substrate": "an error of 0.44 eV, against a bar of 0.40 and 0.38 for predicting no change", "work of separation": "an error in a change of 1.04 J/m², against a bar of 0.45 and 0.54 for predicting no change"}}, "known_limit": "Against measurements of liquid metals on crystals with a gap, this method's works of separation did worse than predicting no change. They are those of ideal, clean faces, and can be many times the measured ones, above all on diamond, SiC and nitrides.", "warnings": ["Nothing tests how far the two crystals would react in time, or whether this interface could be grown. Other faces, endings or oxygen contents can give very different values."], "caution": "Some of these results are doubtful; see the notes after them.", "substrate": {"formula": "CuScS2", "space_group": "P3m1", "lattice_lengths_A": [3.725, 3.725, 5.982], "face": "(11-20)", "cells_in_the_ending": 1, "outer_planes_before_relaxing": "CuScS₂, CuScS₂ at 1.9 Å", "on_the_relaxed_bare_face": "each element's outermost atom lies at a depth of 0.0 Å for S, 0.4 Å for Sc and 0.6 Å for Cu", "hse06_gap_eV": 1.85, "r2scan_rvv10_gap_without_spin_orbit_coupling_eV": 1.05, "spin_orbit_coupling_included": true, "bare_ionisation_energy_eV": 5.45, "bare_electron_affinity_eV": 3.61}, "film": {"formula": "AuSn", "space_group": "P6_3/mmc", "lattice_lengths_A": [4.334, 4.334, 5.586], "face": "(10-11)", "cells_in_the_ending": 1, "outer_planes_before_relaxing": "Au, AuSn at 1.4 Å, Sn at 1.8 Å", "on_the_relaxed_bare_face": "each element's outermost atom lies at a depth of 0.0 Å for Sn and 1.2 Å for Au", "note": "The lattice lengths are the unstrained crystal's, and the bare levels the strained film's.", "bare_work_function_eV": 4.35}, "fit": "4 cells of AuSn(10-11) on 3 of CuScS₂(11-20), with [1-210] along [1-101], in 115.8 Å² and 208 atoms; the film is strained by +3.8% and −4.4% in the plane and +0.7% along its normal", "values": {"electron_barrier_eV": 0.86, "hole_barrier_eV": 0.99, "work_of_separation_J_per_m2": 0.68, "shortest_distance_across_A": 2.53, "interface_dipole_eV": -0.12}, "standard_errors": {"electron_barrier_eV": 0.03, "hole_barrier_eV": 0.03, "work_of_separation_J_per_m2": 0.05, "shortest_distance_across_A": 0.02, "interface_dipole_eV": 0.07}, "definitions": {"electron_barrier_eV": "The substrate's conduction edge less the Fermi level.", "hole_barrier_eV": "The Fermi level less the substrate's valence edge.", "work_of_separation_J_per_m2": "The energy to part the interface into two relaxed slabs, with the film still strained.", "shortest_distance_across_A": "The shortest distance between an atom of the substrate and one of the film.", "interface_dipole_eV": "How far joining raises the film's levels against the substrate's, from where a common vacuum level puts them.", "standard_errors": "Rough allowances for tied endings or joined cells, a field in a slab, charge in r²SCAN's bands or a semimetal's gap on the k-mesh. They aren't statistical, and leave out the method's own error."}, "search": ["the learned potential PET-MAD, with D3's dispersion, relaxed 32 placings of 2 pairs of endings, and has a work of separation of 0.90 J/m² for this one, against its own bare slabs", "CuScS₂ ends, before relaxing and in one cell of its face, in CuScS₂, CuScS₂ at 1.9 Å", "AuSn ends, before relaxing and in one cell of its face, in Au, AuSn at 1.4 Å, Sn at 1.8 Å"], "other_endings": ["with AuSn ending in AuSn, Sn at 0.5 Å, Au at 1.8 Å, the search's own cells rank 0.07 J/m² behind in the same DFT, and that pair was taken no further", "another pair of endings ties with the first, in this ranking or in the potential's alone, so its values could have come first"], "bonding": "shortest distance across 2.53 Å (Au–S, the film's atom first); contacts within 1.17 times their covalent radii and 0.7 Å of both atoms' shortest: Au–S 3.5 per nm² at 2.53–2.61 Å, Au–Cu 4.3 per nm² at 2.66–3.02 Å, Sn–S 1.7 per nm² at 2.70–2.85 Å, Au–Sc 2.6 per nm² at 2.79–2.93 Å, Sn–Cu 0.9 per nm² at 2.83 Å, Sn–Sc 2.6 per nm² at 3.34–3.41 Å", "structure": {"cell_A": [[5.982, 6.451, 0.0], [-11.965, 6.451, 0.0], [0.0, 0.0, 48.0]], "symbols": "Cu Sc S S Cu Sc S S Cu Sc S S Cu Sc S S Cu Sc S S Cu Sc S S Cu Sc S S Cu Sc S S Cu Sc S S Cu Sc S S Cu Sc S S Cu Sc S S Cu Sc S S Cu Sc S S Cu Sc S S Cu Sc S S Cu Sc S S Cu Sc S S Cu Sc S S Cu Sc S S Cu Sc S S Cu Sc S S Cu Sc S S Cu Sc S S Cu Sc S S Cu Sc S S Cu Sc S S Cu Sc S S Cu Sc S S Cu Sc S S Cu Sc S S Cu Sc S S Cu Sc S S Cu Sc S S Cu Sc S S Cu Sc S S Sn Au Sn Au Sn Au Sn Au Sn Au Sn Au Sn Au Sn Au Sn Au Sn Au Sn Au Sn Au Sn Au Sn Au Sn Au Sn Au Sn Au Sn Au Sn Au Sn Au Sn Au Sn Au Sn Au Sn Au Sn Au Sn Au Sn Au Sn Au Sn Au Sn Au Sn Au Sn Au", "substrate_atoms": 144, "positions_from_the_learned_potential_A": [[-5.75, 3.69, 8.11], [-2.44, 7.5, 7.9], [-3.74, 9.51, 7.45], [-7.01, 5.47, 7.53], [-0.11, 6.39, 9.4], [-2.48, 10.71, 9.28], [-3.84, 6.4, 9.54], [-0.86, 8.62, 9.45], [-6.02, 3.25, 11.34], [-2.45, 7.52, 11.38], [-3.77, 9.68, 11.31], [-6.91, 5.38, 11.33], [-0.07, 6.45, 13.18], [-2.45, 10.75, 13.18], [-3.8, 6.45, 13.18], [-0.9, 8.6, 13.18], [-0.07, 9.68, 15.04], [-2.45, 7.53, 15.04], [-3.8, 9.68, 15.04], [-6.88, 5.38, 15.04], [-0.07, 6.45, 16.9], [-2.45, 10.75, 16.9], [-3.8, 6.45, 16.9], [-0.9, 8.6, 16.9], [-0.07, 9.68, 18.77], [-2.45, 7.53, 18.77], [-3.8, 9.68, 18.77], [-6.88, 5.38, 18.77], [-0.07, 6.45, 20.63], [-2.45, 10.75, 20.63], [-3.8, 6.45, 20.63], [-0.9, 8.6, 20.63], [-0.07, 9.68, 22.49], [-2.45, 7.53, 22.49], [-3.8, 9.68, 22.49], [-6.88, 5.38, 22.49], [-0.04, 6.47, 24.31], [-2.47, 10.76, 24.34], [-3.78, 6.46, 24.34], [-0.9, 8.6, 24.3], [-5.98, 3.35, 26.02], [-2.36, 7.54, 26.19], [-3.76, 9.67, 26.27], [-6.91, 5.42, 26.26], [0.03, 6.56, 27.97], [-2.33, 10.64, 28.05], [-3.89, 6.35, 27.82], [-0.73, 8.74, 27.88], [-5.75, 10.14, 8.11], [-8.43, 7.5, 7.9], [2.24, 3.06, 7.45], [4.95, 5.47, 7.53], [-6.09, 6.39, 9.4], [3.5, 4.26, 9.28], [-9.82, 6.4, 9.54], [-6.84, 8.62, 9.45], [-6.02, 9.7, 11.34], [-8.43, 7.52, 11.38], [2.21, 3.23, 11.31], [-6.91, 11.83, 11.33], [-6.05, 6.45, 13.18], [3.53, 4.3, 13.18], [-9.78, 6.45, 13.18], [-6.88, 8.6, 13.18], [-6.05, 9.68, 15.04], [-8.44, 7.53, 15.04], [2.18, 3.23, 15.04], [-6.88, 11.83, 15.04], [-6.05, 6.45, 16.9], [3.53, 4.3, 16.9], [-9.78, 6.45, 16.9], [-6.88, 8.6, 16.9], [-6.05, 9.68, 18.77], [-8.44, 7.53, 18.77], [2.18, 3.23, 18.77], [-6.88, 11.83, 18.77], [-6.05, 6.45, 20.63], [3.53, 4.3, 20.63], [-9.78, 6.45, 20.63], [-6.88, 8.6, 20.63], [-6.05, 9.68, 22.49], [-8.44, 7.53, 22.49], [2.18, 3.23, 22.49], [-6.88, 11.83, 22.49], [-6.03, 6.46, 24.35], [3.53, 4.3, 24.33], [-9.79, 6.44, 24.36], [-6.89, 8.6, 24.36], [-6.02, 9.66, 26.23], [-8.47, 7.52, 26.24], [2.17, 3.21, 26.22], [-6.88, 11.82, 26.26], [-6.17, 6.41, 28.24], [3.58, 4.26, 27.98], [-9.84, 6.33, 28.1], [-6.93, 8.56, 27.99], [0.23, 3.69, 8.11], [3.54, 7.5, 7.9], [-3.74, 3.06, 7.45], [-1.03, 5.47, 7.53], [5.87, 6.39, 9.4], [-2.48, 4.26, 9.28], [2.14, 6.4, 9.54], [-0.86, 2.17, 9.45], [-0.04, 3.25, 11.34], [3.54, 7.52, 11.38], [-3.77, 3.23, 11.31], [-0.93, 5.38, 11.33], [5.91, 6.45, 13.18], [-2.45, 4.3, 13.18], [2.18, 6.45, 13.18], [-0.9, 2.15, 13.18], [-0.07, 3.23, 15.04], [3.53, 7.53, 15.04], [-3.8, 3.23, 15.04], [-0.9, 5.38, 15.04], [5.91, 6.45, 16.9], [-2.45, 4.3, 16.9], [2.18, 6.45, 16.9], [-0.9, 2.15, 16.9], [-0.07, 3.23, 18.77], [3.53, 7.53, 18.77], [-3.8, 3.23, 18.77], [-0.9, 5.38, 18.77], [5.91, 6.45, 20.63], [-2.45, 4.3, 20.63], [2.18, 6.45, 20.63], [-0.9, 2.15, 20.63], [-0.07, 3.23, 22.49], [3.53, 7.53, 22.49], [-3.8, 3.23, 22.49], [-0.9, 5.38, 22.49], [5.9, 6.44, 24.36], [-2.43, 4.3, 24.3], [2.2, 6.45, 24.37], [-0.91, 2.13, 24.34], [-0.09, 3.2, 26.22], [3.53, 7.52, 26.29], [-3.76, 3.23, 26.18], [-0.83, 5.39, 26.19], [-0.14, 0.09, 28.09], [-2.34, 4.32, 27.9], [2.22, 6.36, 28.2], [-0.98, 2.21, 28.05], [1.57, 3.99, 40.55], [1.64, 6.84, 40.21], [-1.02, 6.33, 40.18], [3.55, 5.17, 38.82], [2.03, 7.11, 37.43], [-0.75, 6.73, 37.27], [-0.55, 9.6, 37.07], [0.91, 5.09, 35.69], [-0.77, 6.91, 34.36], [2.52, 3.44, 34.08], [2.74, 6.32, 33.82], [1.01, 8.11, 32.5], [2.66, 3.8, 31.25], [2.77, 6.63, 30.82], [-0.11, 6.2, 30.84], [-6.92, 11.48, 30.22], [4.56, 7.21, 40.55], [-1.35, 3.62, 40.21], [-4.01, 3.11, 40.18], [0.56, 1.94, 38.82], [-0.96, 3.88, 37.43], [-3.75, 3.51, 37.27], [-3.54, 6.38, 37.07], [-2.08, 1.87, 35.69], [-3.82, 3.61, 34.33], [5.51, 6.64, 34.21], [-0.23, 3.09, 33.98], [-1.95, 4.88, 32.68], [-0.48, 0.84, 31.5], [-0.13, 3.51, 31.05], [-3.02, 2.98, 30.9], [1.62, 1.89, 29.64], [-4.41, 7.21, 40.55], [-4.34, 10.07, 40.21], [-7.0, 9.56, 40.18], [-2.43, 8.39, 38.82], [-3.96, 10.33, 37.43], [-6.74, 9.96, 37.27], [5.43, 6.38, 37.07], [-5.08, 8.32, 35.69], [-6.68, 10.24, 34.39], [-3.56, 6.5, 34.29], [-3.34, 9.44, 33.74], [-4.89, 11.42, 32.56], [-3.71, 6.85, 31.55], [-3.28, 9.63, 30.67], [-5.93, 9.06, 30.43], [-2.14, 7.2, 29.43], [-1.42, 10.44, 40.55], [-7.33, 6.84, 40.21], [-9.99, 6.33, 40.18], [-5.42, 5.17, 38.82], [-6.95, 7.11, 37.43], [-9.73, 6.73, 37.27], [2.44, 3.15, 37.07], [-8.07, 5.09, 35.69], [-9.65, 7.04, 34.37], [-0.62, 9.77, 34.15], [-6.31, 6.21, 33.84], [-7.73, 8.27, 32.54], [-0.66, 9.97, 31.28], [-6.4, 6.34, 30.94], [-9.1, 6.07, 30.8], [-4.72, 4.56, 29.6]], "relaxed_positions_A": [[-5.75, 3.69, 8.11], [-2.44, 7.5, 7.9], [-3.74, 9.51, 7.45], [-7.01, 5.47, 7.53], [-0.11, 6.39, 9.4], [-2.48, 10.71, 9.28], [-3.84, 6.4, 9.54], [-0.86, 8.62, 9.45], [-6.02, 3.25, 11.34], [-2.45, 7.52, 11.38], [-3.77, 9.68, 11.31], [-6.91, 5.38, 11.33], [-0.07, 6.45, 13.18], [-2.45, 10.75, 13.18], [-3.8, 6.45, 13.18], [-0.9, 8.6, 13.18], [-0.07, 9.68, 15.04], [-2.45, 7.53, 15.04], [-3.8, 9.68, 15.04], [-6.88, 5.38, 15.04], [-0.07, 6.45, 16.9], [-2.45, 10.75, 16.9], [-3.8, 6.45, 16.9], [-0.9, 8.6, 16.9], [-0.07, 9.68, 18.77], [-2.45, 7.53, 18.77], [-3.8, 9.68, 18.77], [-6.88, 5.38, 18.77], [-0.07, 6.45, 20.63], [-2.45, 10.75, 20.63], [-3.8, 6.45, 20.63], [-0.9, 8.6, 20.63], [-0.07, 9.68, 22.49], [-2.45, 7.53, 22.49], [-3.8, 9.68, 22.49], [-6.88, 5.38, 22.49], [-0.05, 6.46, 24.33], [-2.46, 10.75, 24.34], [-3.78, 6.45, 24.34], [-0.9, 8.59, 24.3], [-5.98, 3.37, 25.98], [-2.37, 7.53, 26.22], [-3.78, 9.67, 26.26], [-6.91, 5.41, 26.27], [0.03, 6.57, 28.04], [-2.38, 10.64, 28.06], [-3.87, 6.35, 27.85], [-0.75, 8.74, 27.85], [-5.75, 10.14, 8.11], [-8.43, 7.5, 7.9], [2.24, 3.06, 7.45], [4.95, 5.47, 7.53], [-6.09, 6.39, 9.4], [3.5, 4.26, 9.28], [-9.82, 6.4, 9.54], [-6.84, 8.62, 9.45], [-6.02, 9.7, 11.34], [-8.43, 7.52, 11.38], [2.21, 3.23, 11.31], [-6.91, 11.83, 11.33], [-6.05, 6.45, 13.18], [3.53, 4.3, 13.18], [-9.78, 6.45, 13.18], [-6.88, 8.6, 13.18], [-6.05, 9.68, 15.04], [-8.44, 7.53, 15.04], [2.18, 3.23, 15.04], [-6.88, 11.83, 15.04], [-6.05, 6.45, 16.9], [3.53, 4.3, 16.9], [-9.78, 6.45, 16.9], [-6.88, 8.6, 16.9], [-6.05, 9.68, 18.77], [-8.44, 7.53, 18.77], [2.18, 3.23, 18.77], [-6.88, 11.83, 18.77], [-6.05, 6.45, 20.63], [3.53, 4.3, 20.63], [-9.78, 6.45, 20.63], [-6.88, 8.6, 20.63], [-6.05, 9.68, 22.49], [-8.44, 7.53, 22.49], [2.18, 3.23, 22.49], [-6.88, 11.83, 22.49], [-6.04, 6.44, 24.37], [3.53, 4.3, 24.33], [-9.8, 6.43, 24.34], [-6.89, 8.59, 24.35], [-6.04, 9.67, 26.22], [-8.46, 7.5, 26.23], [2.15, 3.19, 26.17], [-6.89, 11.82, 26.27], [-6.14, 6.41, 28.25], [3.54, 4.21, 27.96], [-9.85, 6.36, 28.1], [-6.93, 8.55, 27.96], [0.23, 3.69, 8.11], [3.54, 7.5, 7.9], [-3.74, 3.06, 7.45], [-1.03, 5.47, 7.53], [5.87, 6.39, 9.4], [-2.48, 4.26, 9.28], [2.14, 6.4, 9.54], [-0.86, 2.17, 9.45], [-0.04, 3.25, 11.34], [3.54, 7.52, 11.38], [-3.77, 3.23, 11.31], [-0.93, 5.38, 11.33], [5.91, 6.45, 13.18], [-2.45, 4.3, 13.18], [2.18, 6.45, 13.18], [-0.9, 2.15, 13.18], [-0.07, 3.23, 15.04], [3.53, 7.53, 15.04], [-3.8, 3.23, 15.04], [-0.9, 5.38, 15.04], [5.91, 6.45, 16.9], [-2.45, 4.3, 16.9], [2.18, 6.45, 16.9], [-0.9, 2.15, 16.9], [-0.07, 3.23, 18.77], [3.53, 7.53, 18.77], [-3.8, 3.23, 18.77], [-0.9, 5.38, 18.77], [5.91, 6.45, 20.63], [-2.45, 4.3, 20.63], [2.18, 6.45, 20.63], [-0.9, 2.15, 20.63], [-0.07, 3.23, 22.49], [3.53, 7.53, 22.49], [-3.8, 3.23, 22.49], [-0.9, 5.38, 22.49], [5.89, 6.43, 24.37], [-2.42, 4.3, 24.31], [2.2, 6.45, 24.36], [-0.91, 2.14, 24.34], [-0.1, 3.2, 26.24], [3.5, 7.5, 26.32], [-3.76, 3.23, 26.18], [-0.82, 5.4, 26.21], [-0.14, 0.08, 28.14], [-2.33, 4.31, 27.9], [2.23, 6.34, 28.2], [-1.0, 2.19, 28.04], [1.51, 3.97, 40.55], [1.58, 6.83, 40.21], [-1.08, 6.32, 40.19], [3.49, 5.15, 38.83], [1.97, 7.09, 37.44], [-0.81, 6.72, 37.28], [-0.61, 9.59, 37.08], [0.85, 5.08, 35.7], [-0.8, 6.92, 34.33], [2.45, 3.41, 34.04], [2.69, 6.32, 33.93], [1.0, 8.14, 32.53], [2.65, 3.85, 31.24], [2.82, 6.64, 31.0], [-0.08, 6.19, 30.84], [-6.99, 11.47, 30.21], [4.5, 7.2, 40.55], [-1.41, 3.6, 40.21], [-4.07, 3.1, 40.19], [0.5, 1.93, 38.83], [-1.02, 3.87, 37.44], [-3.81, 3.49, 37.28], [-3.6, 6.36, 37.08], [-2.14, 1.85, 35.7], [-3.86, 3.64, 34.31], [5.47, 6.64, 34.19], [-0.29, 3.1, 34.02], [-1.97, 4.91, 32.66], [-0.37, 0.83, 31.42], [-0.11, 3.5, 31.12], [-3.0, 2.96, 30.89], [1.73, 1.93, 29.62], [-4.47, 7.2, 40.55], [-4.4, 10.06, 40.21], [-7.06, 9.55, 40.19], [-2.49, 8.38, 38.83], [-4.02, 10.32, 37.44], [-6.8, 9.94, 37.28], [5.37, 6.36, 37.08], [-5.14, 8.31, 35.7], [-6.72, 10.22, 34.34], [-3.59, 6.51, 34.31], [-3.39, 9.44, 33.76], [-4.88, 11.43, 32.57], [-3.7, 6.88, 31.56], [-3.23, 9.65, 30.67], [-5.87, 9.1, 30.38], [-2.12, 7.23, 29.45], [-1.48, 10.43, 40.55], [-7.39, 6.83, 40.21], [-10.05, 6.32, 40.19], [-5.48, 5.15, 38.83], [-7.01, 7.09, 37.44], [-9.79, 6.72, 37.28], [2.38, 3.14, 37.08], [-8.13, 5.08, 35.7], [-9.7, 7.01, 34.36], [-0.65, 9.8, 34.15], [-6.35, 6.22, 33.86], [-7.74, 8.29, 32.5], [-0.62, 10.03, 31.27], [-6.37, 6.38, 30.98], [-9.05, 6.06, 30.81], [-4.69, 4.61, 29.62]], "largest_force_eV_per_A": 0.033}, "notes_on_the_results": {"warnings": ["The joined cell has rearranged, moving an atom of Au in AuSn by 1.2 Å, and another search could end elsewhere.", "Alone, the slab of AuSn has rearranged, moving an atom of Sn by 2.7 Å. Its bare levels are that slab's, and the work is measured against it.", "The joined cell is the search's own, and wasn't started again from the lower bare film, so it may not be the lowest. A lower one would have a higher work, and could have another line-up and dipole.", "The comparison with measurements had each search's own bare slabs and joined cell, so it doesn't test a work that is found this way."]}, "run_times": ["structure search with the learned potential PET-MAD and D3 (208 atoms): 238 s on 16 vCPUs (Intel Xeon).", "r²SCAN+rVV10 potentials and edges of a bulk crystal in our DFT code (4 atoms): 6 s on 16 vCPUs (AMD EPYC).", "HSE06 band edges of a bulk crystal in our DFT code (4 atoms): 11 s on 16 vCPUs (Intel Xeon).", "r²SCAN+rVV10 relaxation of a slab in our DFT code, 5 runs (64 to 208 atoms): 124 to 782 s each on 16 vCPUs (AMD EPYC, Intel Xeon).", "r²SCAN+rVV10 single point of a slab in our DFT code, 2 runs (208 atoms): 365 to 419 s each on 60 vCPUs (Intel Xeon).", "r²SCAN+rVV10 single point of a slab in our DFT code, 3 runs (64 to 144 atoms): 187 to 246 s each on 16 vCPUs (AMD EPYC, Intel Xeon).", "r²SCAN+rVV10 relaxation of the film that starts from the table's slab in our DFT code (64 atoms): 109 s on 16 vCPUs (Intel Xeon).", "r²SCAN+rVV10 single point of the film that starts from the table's slab in our DFT code (64 atoms): 124 s on 16 vCPUs (Intel Xeon).", "HSE06 band edges of CuScS₂, at listed points and over the zone, in our DFT code (4 atoms): 13 s on 16 vCPUs (Intel Xeon)."]}